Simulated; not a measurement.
{"material": "Fm-3m CaO(100) on Fddd InOF(011)", "family": "junctions of semiconductors and insulators", "design": {"substrate": "InOF", "film": "CaO", "fit": 1}, "method": "One abrupt interface between two stoichiometric slabs in vacuum, at 0 K, with the film strained to the substrate. Indices are on the axes of each space group's standard setting. Each crystal was relaxed beforehand in r²SCAN+rVV10 in VASP. The learned potential PET-MAD ranked its faces and endings, and with D3 chose the arrangement, and but for magnetic metals and some other magnets set the film's thinning and inner displacements and each slab's far face, which DFT holds as they are. r²SCAN+rVV10 in our DFT code (PAW, 480 eV, dipole correction) relaxed up to 6 Å on each side of the interface, and the same atoms of each slab alone, for up to three pairs of endings. The values are those of the pair with the highest work of separation less the cost of its two cuts, which is the potential's less what the bare slabs gain in DFT. Band edges are those of the unstrained bulk crystals in HSE06, plus any spin–orbit shift from r²SCAN in VASP, lined up by the atoms' potentials in each slab's middle, and followed to the interface along any field there.", "check_against_measurements": {"summary": "The valence offsets were compared with published measurements on 103 pairs, whatever face was measured, and the conduction offsets on 40, many of them derived from measured gaps. They were 0.91 and 0.93 eV off (root mean square). Half of the valence offsets were within 0.38 eV, but 19 missed by over 1 eV, and the worst by 3.9 eV. Sorted afterwards, those with a face that is said to be made neutral by a partly filled plane, or with a warning of a field, did no better than predicting no change, and those with a gap of over 6 eV were about 1.2 eV off. The work and the dipole are unchecked. About a fifth of the library was added after this comparison: most of its magnets, ordered alloys and semimetals, every crystal of over 24 atoms, and those with Pr, Nd or a noble gas.", "properties": {"valence offset": {"bar": "missed, with a mean error in a change of 0.92 eV, against a bar of 0.35 and 1.76 for predicting no change", "least_change_taken_as_resolved": "0.95 eV"}, "conduction offset": {"bar": "missed, with a mean error in a change of 0.70 eV, against a bar of 0.35 and 1.42 for predicting no change", "least_change_taken_as_resolved": "0.95 eV"}}}, "known_limit": "Our DFT code often warns that a k-mesh, which is shifted off Γ, lacks the crystal's symmetry. For 107 bulk crystals with that warning, the HSE06 gaps were within 0.1 eV of VASP's. Its effect on the slabs is untested.", "warnings": ["Nothing tests how far the two crystals would react in time, or whether this interface could be grown. Other faces, endings or oxygen contents can give very different values."], "caution": "Some of these results are doubtful; see the notes after them.", "substrate": {"formula": "InOF", "space_group": "Fddd", "lattice_lengths_A": [7.045, 8.39, 10.218], "face": "(011)", "cells_in_the_ending": 1, "outer_planes_before_relaxing": "F, O₂ at 0.9 Å, In₂ at 1.3 Å, F₂ at 1.6 Å (the cut goes through a plane of F₂, and leaves it partly filled, with F)", "on_the_relaxed_bare_face": "each element's outermost atom lies at a depth of 0.0 Å for F, 0.6 Å for O and 1.1 Å for In", "hse06_gap_eV": 3.14, "r2scan_rvv10_gap_without_spin_orbit_coupling_eV": 2.12, "spin_orbit_coupling_included": true, "bare_ionisation_energy_eV": 7.95, "bare_electron_affinity_eV": 4.81}, "film": {"formula": "CaO", "space_group": "Fm-3m", "lattice_lengths_A": [4.793, 4.793, 4.793], "face": "(100)", "cells_in_the_ending": 1, "outer_planes_before_relaxing": "CaO, CaO at 2.4 Å", "on_the_relaxed_bare_face": "each element's outermost atom lies at a depth of 0.0 Å for Ca and 0.0 Å for O", "note": "The lattice lengths are the unstrained crystal's, and the bare levels the strained film's.", "hse06_gap_eV": 5.31, "r2scan_rvv10_gap_without_spin_orbit_coupling_eV": 4.16, "spin_orbit_coupling_included": false, "bare_ionisation_energy_eV": 5.26, "bare_electron_affinity_eV": -0.05}, "fit": "4 cells of CaO(100) on 1 of InOF(011), with [01-1] along [01-1], in 46.6 Å² and 136 atoms; the film is strained by +3.9% and −2.5% in the plane and −0.2% along its normal", "values": {"valence_offset_eV": 1.44, "conduction_offset_eV": 3.61, "work_of_separation_J_per_m2": 1.0, "shortest_distance_across_A": 2.21, "interface_dipole_eV": -1.24, "alignment": "staggered (type II), with the lower conduction edge in InOF and the higher valence edge in CaO"}, "standard_errors": {}, "definitions": {"valence_offset_eV": "The film's valence edge less the substrate's.", "conduction_offset_eV": "The film's conduction edge less the substrate's.", "work_of_separation_J_per_m2": "The energy to part the interface into two relaxed slabs, with the film still strained.", "shortest_distance_across_A": "The shortest distance between an atom of the substrate and one of the film.", "interface_dipole_eV": "How far joining raises the film's levels against the substrate's, from where a common vacuum level puts them."}, "search": ["the learned potential PET-MAD, with D3's dispersion, relaxed 32 placings, and has a work of separation of 1.13 J/m² for this one", "InOF ends, before relaxing and in one cell of its face, in F, O₂ at 0.9 Å, In₂ at 1.3 Å, F₂ at 1.6 Å (the cut goes through a plane of F₂, and leaves it partly filled, with F)", "CaO ends, before relaxing and in one cell of its face, in CaO, CaO at 2.4 Å"], "other_endings": [], "bonding": "shortest distance across 2.21 Å (Ca–F, the film's atom first); contacts within 1.17 times their covalent radii and 0.7 Å of both atoms' shortest: Ca–F 4.3 per nm² at 2.21–2.41 Å, O–In 4.3 per nm² at 2.26–2.28 Å, Ca–O 4.3 per nm² at 2.42–2.44 Å", "structure": {"cell_A": [[6.611, 0.0, 0.0], [0.0, 7.045, 0.0], [0.0, 0.0, 50.4]], "symbols": "F O O In In F F In In O O F F O O In In F F In In O O F F O O In In F F In In O O F F O O In In F F In In O O F F O O In In F F In In O O F F O O In In F F In In O O F Ca O Ca O Ca O Ca O Ca O Ca O Ca O Ca O Ca O Ca O Ca O Ca O Ca O Ca O Ca O Ca O Ca O Ca O Ca O Ca O Ca O Ca O Ca O Ca O Ca O Ca O Ca O Ca O Ca O Ca O Ca O Ca O", "substrate_atoms": 72, "positions_from_the_learned_potential_A": [[4.37, 3.37, 6.58], [3.79, 6.98, 7.23], [0.45, 5.31, 7.27], [1.72, 6.91, 7.75], [4.93, 5.23, 7.66], [2.93, 4.7, 8.35], [6.5, 1.1, 7.51], [4.47, 1.78, 8.1], [1.11, 3.58, 8.32], [2.28, 1.84, 8.51], [5.63, 3.49, 8.78], [1.62, 6.46, 9.78], [5.24, 6.24, 9.53], [1.2, 3.53, 10.48], [4.4, 1.73, 10.38], [5.63, 3.46, 10.91], [2.31, 1.73, 10.85], [0.32, 1.06, 11.22], [3.77, 4.47, 11.2], [1.82, 5.26, 11.56], [5.09, 7.03, 11.5], [6.26, 5.28, 11.94], [2.96, 0.0, 11.94], [5.69, 2.64, 12.83], [2.38, 2.64, 12.83], [5.12, 7.04, 13.72], [1.81, 5.28, 13.72], [2.97, 7.04, 14.13], [6.28, 5.28, 14.13], [4.36, 4.4, 14.45], [1.05, 0.88, 14.45], [5.75, 1.76, 14.77], [2.44, 3.52, 14.77], [3.6, 1.76, 15.19], [0.3, 3.52, 15.19], [3.03, 6.16, 16.07], [6.33, 6.16, 16.07], [2.46, 3.52, 16.96], [5.76, 1.76, 16.96], [0.31, 3.52, 17.37], [3.62, 1.76, 17.37], [1.7, 0.88, 17.69], [5.0, 4.4, 17.69], [3.08, 5.28, 18.02], [6.39, 7.04, 18.02], [0.94, 5.28, 18.43], [4.24, 0.0, 18.43], [0.37, 2.64, 19.31], [3.67, 2.64, 19.31], [6.43, 0.0, 20.23], [3.12, 5.3, 20.22], [4.27, 7.04, 20.6], [0.97, 5.3, 20.58], [5.65, 4.5, 21.08], [2.34, 0.83, 21.09], [0.45, 1.77, 21.26], [3.77, 3.53, 21.22], [4.92, 1.77, 21.62], [1.59, 3.52, 21.58], [4.2, 6.46, 22.7], [0.94, 5.91, 22.69], [3.74, 3.56, 23.35], [0.45, 1.81, 23.47], [1.62, 3.83, 23.67], [4.85, 1.37, 23.72], [2.87, 1.3, 24.59], [6.52, 4.23, 24.77], [4.5, 5.0, 24.68], [1.12, 0.09, 24.6], [2.41, 5.46, 24.89], [5.64, 6.77, 24.87], [4.8, 2.55, 25.42], [4.51, 0.79, 43.82], [2.85, 2.55, 43.79], [2.85, 2.55, 41.47], [4.5, 0.79, 41.46], [4.51, 0.79, 39.09], [2.85, 2.55, 39.09], [2.85, 2.55, 36.7], [4.51, 0.79, 36.7], [4.51, 0.79, 34.31], [2.85, 2.55, 34.31], [2.85, 2.55, 31.92], [4.51, 0.79, 31.92], [4.49, 0.81, 29.57], [2.87, 2.54, 29.57], [2.97, 2.44, 26.96], [4.4, 0.72, 27.42], [1.2, 0.79, 43.82], [6.16, 2.55, 43.79], [6.16, 2.55, 41.47], [1.2, 0.79, 41.46], [1.2, 0.79, 39.09], [6.16, 2.55, 39.09], [6.16, 2.55, 36.7], [1.2, 0.79, 36.7], [1.2, 0.79, 34.31], [6.16, 2.55, 34.31], [6.16, 2.55, 31.92], [1.2, 0.79, 31.92], [1.21, 0.81, 29.53], [6.16, 2.55, 29.54], [6.24, 2.64, 27.08], [1.16, 0.75, 26.82], [4.51, 4.31, 43.82], [2.85, 6.07, 43.79], [2.85, 6.08, 41.47], [4.5, 4.31, 41.46], [4.51, 4.32, 39.09], [2.85, 6.08, 39.09], [2.85, 6.08, 36.7], [4.51, 4.32, 36.7], [4.51, 4.32, 34.31], [2.85, 6.08, 34.31], [2.85, 6.08, 31.92], [4.51, 4.32, 31.92], [4.49, 4.32, 29.49], [2.82, 6.07, 29.59], [2.77, 6.02, 27.18], [4.51, 4.52, 27.0], [1.2, 4.31, 43.82], [6.16, 6.07, 43.79], [6.16, 6.08, 41.47], [1.2, 4.31, 41.46], [1.2, 4.32, 39.09], [6.16, 6.08, 39.09], [6.16, 6.08, 36.7], [1.2, 4.32, 36.7], [1.2, 4.32, 34.31], [6.16, 6.08, 34.31], [6.16, 6.08, 31.92], [1.2, 4.32, 31.92], [1.21, 4.29, 29.53], [6.18, 6.09, 29.56], [6.06, 6.19, 27.18], [1.28, 4.16, 27.34]], "relaxed_positions_A": [[4.37, 3.37, 6.58], [3.79, 6.98, 7.23], [0.45, 5.31, 7.27], [1.72, 6.91, 7.75], [4.93, 5.23, 7.66], [2.93, 4.7, 8.35], [6.5, 1.1, 7.51], [4.47, 1.78, 8.1], [1.11, 3.58, 8.32], [2.28, 1.84, 8.51], [5.63, 3.49, 8.78], [1.62, 6.46, 9.78], [5.24, 6.24, 9.53], [1.2, 3.53, 10.48], [4.4, 1.73, 10.38], [5.63, 3.46, 10.91], [2.31, 1.73, 10.85], [0.32, 1.06, 11.22], [3.77, 4.47, 11.2], [1.82, 5.26, 11.56], [5.09, 7.03, 11.5], [6.26, 5.28, 11.94], [2.96, 0.0, 11.94], [5.69, 2.64, 12.83], [2.38, 2.64, 12.83], [5.12, 7.04, 13.72], [1.81, 5.28, 13.72], [2.97, 7.04, 14.13], [6.28, 5.28, 14.13], [4.36, 4.4, 14.45], [1.05, 0.88, 14.45], [5.75, 1.76, 14.77], [2.44, 3.52, 14.77], [3.6, 1.76, 15.19], [0.3, 3.52, 15.19], [3.03, 6.16, 16.07], [6.33, 6.16, 16.07], [2.46, 3.52, 16.96], [5.76, 1.76, 16.96], [0.31, 3.52, 17.37], [3.62, 1.76, 17.37], [1.7, 0.88, 17.69], [5.0, 4.4, 17.69], [3.08, 5.28, 18.02], [6.39, 7.04, 18.02], [0.94, 5.28, 18.43], [4.24, 0.0, 18.43], [0.37, 2.64, 19.31], [3.67, 2.64, 19.31], [6.42, 0.01, 20.21], [3.12, 5.29, 20.2], [4.28, 7.03, 20.61], [0.98, 5.32, 20.6], [5.64, 4.51, 21.0], [2.33, 0.81, 20.99], [0.44, 1.77, 21.27], [3.77, 3.53, 21.23], [4.91, 1.77, 21.61], [1.59, 3.52, 21.58], [4.19, 6.45, 22.66], [0.94, 5.93, 22.67], [3.76, 3.56, 23.34], [0.45, 1.79, 23.45], [1.64, 3.8, 23.69], [4.86, 1.35, 23.72], [2.86, 1.29, 24.51], [6.5, 4.18, 24.72], [4.49, 4.96, 24.74], [1.11, 0.08, 24.62], [2.4, 5.44, 24.88], [5.64, 6.74, 24.86], [4.78, 2.52, 25.43], [4.49, 0.79, 43.84], [2.83, 2.55, 43.81], [2.84, 2.55, 41.49], [4.49, 0.79, 41.48], [4.49, 0.79, 39.11], [2.83, 2.55, 39.11], [2.83, 2.55, 36.72], [4.49, 0.79, 36.72], [4.49, 0.79, 34.32], [2.83, 2.55, 34.32], [2.83, 2.55, 31.93], [4.49, 0.79, 31.93], [4.48, 0.81, 29.59], [2.85, 2.54, 29.54], [2.96, 2.44, 27.01], [4.38, 0.7, 27.42], [1.18, 0.79, 43.84], [6.14, 2.55, 43.81], [6.14, 2.55, 41.49], [1.18, 0.79, 41.48], [1.18, 0.79, 39.11], [6.14, 2.55, 39.11], [6.14, 2.55, 36.72], [1.18, 0.79, 36.72], [1.18, 0.79, 34.32], [6.14, 2.55, 34.32], [6.14, 2.55, 31.93], [1.18, 0.79, 31.93], [1.19, 0.81, 29.58], [6.14, 2.56, 29.52], [6.23, 2.65, 27.09], [1.16, 0.75, 26.77], [4.49, 4.31, 43.84], [2.83, 6.07, 43.81], [2.84, 6.08, 41.49], [4.49, 4.31, 41.48], [4.49, 4.31, 39.11], [2.83, 6.08, 39.11], [2.83, 6.08, 36.72], [4.49, 4.31, 36.72], [4.49, 4.31, 34.32], [2.83, 6.08, 34.32], [2.83, 6.08, 31.93], [4.49, 4.31, 31.93], [4.48, 4.32, 29.54], [2.8, 6.06, 29.58], [2.75, 6.02, 27.21], [4.5, 4.52, 26.98], [1.18, 4.31, 43.84], [6.14, 6.07, 43.81], [6.14, 6.08, 41.49], [1.18, 4.31, 41.48], [1.18, 4.31, 39.11], [6.14, 6.08, 39.11], [6.14, 6.08, 36.72], [1.18, 4.31, 36.72], [1.18, 4.31, 34.32], [6.14, 6.08, 34.32], [6.14, 6.08, 31.93], [1.18, 4.31, 31.93], [1.19, 4.29, 29.55], [6.16, 6.09, 29.55], [6.04, 6.21, 27.2], [1.25, 4.18, 27.33]], "largest_force_eV_per_A": 0.064}, "notes_on_the_results": {"warnings": ["InOF's bare levels, and so the dipole, are those of its partly filled plane, and may be far from a real surface's. So may the line-up, where the crystals hardly bond."]}, "run_times": ["structure search with the learned potential PET-MAD and D3 (136 atoms): 298 s on 16 vCPUs (Intel Xeon).", "r²SCAN+rVV10 potentials and edges of a bulk crystal in our DFT code, 2 runs (2 to 12 atoms): 4 to 18 s each on 16 vCPUs (AMD EPYC).", "HSE06 band edges of a bulk crystal in our DFT code, 2 runs (2 to 12 atoms): 9 to 10 s each on 16 vCPUs (AMD EPYC).", "r²SCAN+rVV10 relaxation of a slab in our DFT code, 3 runs (64 to 136 atoms): 31 to 922 s each on 16 vCPUs (AMD EPYC, Intel Xeon).", "r²SCAN+rVV10 single point of a slab in our DFT code, 3 runs (64 to 136 atoms): 17 to 201 s each on 16 vCPUs (AMD EPYC, Intel Xeon)."]}